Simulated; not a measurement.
{"series": "Adsorption of O on hydroxylated Al₂O₃", "what_changes": "its form and face", "about": "These values are gathered from the members' own records, and the series may have further members that aren't given here. A pair of members is compared in the methods that have both. The methods disagree on it if two put it in opposite orders, each by more than any stated margin, and it's otherwise too close to tell if one is within that margin. Signs are counted likewise. A percentage is null where the mean size is within the margin. Agreement between methods doesn't show that they're right.", "quantities": [{"quantity": "adsorption energy, in eV", "methods_and_checks": ["Plane-wave PAW DFT, with one adsorbate in a periodic slab's cell. A learned potential proposed the poses, r²SCAN+rVV10 relaxed the best, and the other functionals took its lowest structure, which they relaxed again on metals and left as it was elsewhere, so another form may be lower in them. Each value is for the lowest structure found in which the adsorbate stays whole, counted from the clean slab and the free adsorbate, and is negative for binding. A member that reacted in every start, or in effect in its lowest structure, is missing. Reactions weren't searched for and no barrier was calculated, so a member with no remark on a lower product may be only metastable too. Members can also differ in their cell, as each one's coverage shows, and unlike surfaces in their slab's thickness and in how fully they're ended."], "members": [{"member": "hydroxylated α-Al₂O₃(0001), with 15.3 bridging OH per nm²", "note": "0.7 per nm²; O bonded to the surface's O at 1.48 Å, hydrogen-bonded; its class is unchecked against measurements", "r²SCAN+rVV10": -1.16, "rev-vdW-DF2": -1.59, "RPBE-D3": -1.23, "HSE06-D3": -1.0, "ωB97M-V": -1.08}, {"member": "hydroxylated α-Al₂O₃(1-102), with 4.1 terminal OH and 4.1 bridging OH per nm²", "note": "0.8 per nm²; O bonded to the surface's Al at 1.90 Å, hydrogen-bonded, with 1 Al–O bond of the slab opened; counted from a metastable form of the clean slab; its class is unchecked against measurements", "r²SCAN+rVV10": -2.52, "rev-vdW-DF2": -2.85, "RPBE-D3": -2.47, "HSE06-D3": -2.31, "ωB97M-V": -2.42}, {"member": "amorphous Al₂O₃ with 7.2 OH per nm²", "note": "0.9 per nm²; O bonded to the surface's Al at 1.93 Å, hydrogen-bonded, with 1 O–H bond of the slab opened, reaching below the outermost atoms; counted from a metastable form of the clean slab; the search also met a lower product of a reaction, at -1.89 eV in r²SCAN+rVV10; its class is unchecked against measurements", "r²SCAN+rVV10": -1.85, "rev-vdW-DF2": -2.16, "RPBE-D3": -1.75, "HSE06-D3": -1.61, "ωB97M-V": -1.75}], "agreement": {"margin": 0.05, "all methods": {"on_each_member's_sign": {"agree": 3, "disagree": 0}, "on_each_pair's_order": {"agree": 3, "disagree": 0}}, "rev-vdW-DF2 against r²SCAN+rVV10": {"on_each_member's_sign": {"agree": 3, "disagree": 0}, "on_each_pair's_order": {"agree": 3, "disagree": 0}, "mean_difference": -0.357, "mean_absolute_difference_as_percent_of_the_mean_size": 19.3, "mean_absolute_difference_in_changes_between_members_as_percent_of_their_mean_size": 8.8}, "RPBE-D3 against r²SCAN+rVV10": {"on_each_member's_sign": {"agree": 3, "disagree": 0}, "on_each_pair's_order": {"agree": 3, "disagree": 0}, "mean_difference": 0.0267, "mean_absolute_difference_as_percent_of_the_mean_size": 4.0, "mean_absolute_difference_in_changes_between_members_as_percent_of_their_mean_size": 12.5}, "HSE06-D3 against r²SCAN+rVV10": {"on_each_member's_sign": {"agree": 3, "disagree": 0}, "on_each_pair's_order": {"agree": 3, "disagree": 0}, "mean_difference": 0.203, "mean_absolute_difference_as_percent_of_the_mean_size": 11.0, "mean_absolute_difference_in_changes_between_members_as_percent_of_their_mean_size": 5.9}, "ωB97M-V against r²SCAN+rVV10": {"on_each_member's_sign": {"agree": 3, "disagree": 0}, "on_each_pair's_order": {"agree": 3, "disagree": 0}, "mean_difference": 0.0933, "mean_absolute_difference_as_percent_of_the_mean_size": 5.1, "mean_absolute_difference_in_changes_between_members_as_percent_of_their_mean_size": 1.5}}}]}